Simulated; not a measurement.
{"material": "P6/mmm LaZn₅(0001) on R-3c FeBO₃(0001)", "family": "metals on semiconductors and insulators", "design": {"substrate": "FeBO3", "film": "LaZn5", "fit": 1}, "method": "One abrupt interface between two stoichiometric slabs in vacuum, at 0 K, with the film strained to the substrate. Indices are on the axes of each space group's standard setting. Each crystal was relaxed beforehand in r²SCAN+rVV10 in VASP. The learned potential PET-MAD ranked its faces and endings, and with D3 chose the arrangement, and but for magnetic metals and some other magnets set the film's thinning and inner displacements and each slab's far face, which DFT holds as they are. r²SCAN+rVV10 in our DFT code (PAW, 480 eV, dipole correction) relaxed up to 6 Å on each side of the interface, and the same atoms of each slab alone, for up to three pairs of endings. The values are those of the pair with the highest work of separation less the cost of its two cuts, which is the potential's less what the bare slabs gain in DFT. Band edges are those of the unstrained bulk crystals in HSE06, plus any spin–orbit shift from r²SCAN in VASP, lined up by the atoms' potentials in each slab's middle, and followed to the interface along any field there.", "check_against_measurements": {"summary": "The barriers were compared with published measurements on 249 pairs, whatever face was measured and with a pair's two barriers related by its measured gap, and were 0.45 eV off for electrons and 0.53 for holes (root mean square), with the largest misses on wide gaps. Their differences between two substrates under one metal beat predicting none, though for electrons only narrowly without the gaps of over 5 eV, but those between two metals on one substrate didn't: they were 0.44 eV off against 0.38, though 70% of those measured at 0.2 eV or more had the right sign. The works were compared with those of 62 pairs, mostly from liquid drops on ceramics or glass and then raised by 28% (the median by which the solid metals' calculated surface energies exceed their liquids' measured surface tensions), and were 0.76 J/m² too high on average, most of all on nitrides, SiC and diamond, and their differences were worse than predicting none (1.04 against 0.54 J/m²). The dipole is unchecked. Where two metals' barriers were calculated to differ by 0.65 eV or more, the measured difference was typically a third of that, so a ranking of metals is the calculation's, and may not hold in real contacts. The 25 electron barriers that were calculated at 0.6 eV or less, with 1.5 eV or more for holes, were 0.5 eV too low on average. About a fifth of the library was added after this comparison: most of its magnets, ordered alloys and semimetals, every crystal of over 24 atoms, and those with Pr, Nd or a noble gas. Eleven electron barriers with those metals, seven of them Cr's, were then 0.77 eV off, or 0.43 without Cr on BN, which was 2.2 eV too low. Three more were stopped unfinished.", "properties": {"electron barrier": {"bar": "missed, with an error in a change of substrate of 0.63 eV, against a bar of 0.40 and 1.31 for predicting no change", "least_change_taken_as_resolved": "0.65 eV"}, "hole barrier": {"bar": "missed, with an error in a change of substrate of 0.80 eV, against a bar of 0.40 and 1.71 for predicting no change", "least_change_taken_as_resolved": "0.8 eV"}}, "failed": {"a barrier's change between two metals on one substrate": "an error of 0.44 eV, against a bar of 0.40 and 0.38 for predicting no change", "work of separation": "an error in a change of 1.04 J/m², against a bar of 0.45 and 0.54 for predicting no change"}}, "known_limit": "Against measurements of liquid metals on crystals with a gap, this method's works of separation did worse than predicting no change. They are those of ideal, clean faces, and can be many times the measured ones, above all on diamond, SiC and nitrides. Our DFT code often warns that a k-mesh, which is shifted off Γ, lacks the crystal's symmetry. For 107 bulk crystals with that warning, the HSE06 gaps were within 0.1 eV of VASP's. Its effect on the slabs is untested.", "warnings": ["HSE06 can miss a magnet's gap by over 1 eV. It makes those of iron(III)'s and chromium(III)'s oxides too wide, and those of manganese(II)'s compounds too narrow.", "Nothing tests how far the two crystals would react in time, or whether this interface could be grown. Other faces, endings or oxygen contents can give very different values."], "caution": "Some of these results are doubtful; see the notes after them.", "substrate": {"formula": "FeBO3", "space_group": "R-3c", "lattice_lengths_A": [4.614, 4.614, 14.378], "face": "(0001)", "cells_in_the_ending": 2, "outer_planes_before_relaxing": "BO₃, Fe₂ at 1.2 Å, B₂O₆ at 2.4 Å", "on_the_relaxed_bare_face": "each element's outermost atom lies at a depth of 0.0 Å for B, 0.0 Å for O and 1.1 Å for Fe", "space_group_note": "The group is that without the spins. The cell was relaxed in a magnetic order of lower symmetry.", "hse06_gap_eV": 3.73, "r2scan_rvv10_gap_without_spin_orbit_coupling_eV": 1.78, "spin_orbit_coupling_included": false, "bare_ionisation_energy_eV": 9.03, "bare_electron_affinity_eV": 5.3}, "film": {"formula": "LaZn5", "space_group": "P6/mmm", "lattice_lengths_A": [5.41, 5.41, 4.183], "face": "(0001)", "cells_in_the_ending": 1, "outer_planes_before_relaxing": "Zn₃, LaZn₂ at 2.1 Å", "on_the_relaxed_bare_face": "each element's outermost atom lies at a depth of 0.0 Å for Zn and 2.1 Å for La", "note": "The lattice lengths are the unstrained crystal's, and the bare levels the strained film's.", "bare_work_function_eV": 4.78}, "fit": "3 cells of LaZn₅(0001) on 4 of FeBO₃(0001), with [01-10] along [1-210], in 73.7 Å² and 214 atoms; the film is strained by −1.5% and −1.5% in the plane and +1.4% along its normal", "values": {"electron_barrier_eV": 0.99, "hole_barrier_eV": 2.75, "work_of_separation_J_per_m2": 1.88, "shortest_distance_across_A": 1.99, "interface_dipole_eV": -1.5}, "standard_errors": {}, "definitions": {"electron_barrier_eV": "The substrate's conduction edge less the Fermi level.", "hole_barrier_eV": "The Fermi level less the substrate's valence edge.", "work_of_separation_J_per_m2": "The energy to part the interface into two relaxed slabs, with the film still strained.", "shortest_distance_across_A": "The shortest distance between an atom of the substrate and one of the film.", "interface_dipole_eV": "How far joining raises the film's levels against the substrate's, from where a common vacuum level puts them."}, "search": ["the learned potential PET-MAD, with D3's dispersion, relaxed 32 placings of 2 pairs of endings, and has a work of separation of 1.70 J/m² for this one", "FeBO₃(0001) is made neutral by a partly filled outer plane, and ends, before relaxing and in 2 cells of its face, in BO₃, Fe₂ at 1.2 Å, B₂O₆ at 2.4 Å", "LaZn₅ ends, before relaxing and in one cell of its face, in Zn₃, LaZn₂ at 2.1 Å", "the potential has no spin, and was given Ga in place of Fe"], "other_endings": ["1 more pair of endings gave no result in DFT"], "bonding": "shortest distance across 1.99 Å (Zn–O, the film's atom first); contacts within 1.17 times their covalent radii and 0.7 Å of both atoms' shortest: Zn–O 12.2 per nm² at 1.99–2.18 Å, La–O 2.7 per nm² at 2.51–2.65 Å, Zn–Fe 4.1 per nm² at 2.55–2.64 Å, La–B 1.4 per nm² at 3.16 Å", "magnetism": ["bulk FeBO₃ is antiferromagnetic, with 4.1 µB on Fe, which came lowest from 6 collinear starts in VASP's r²SCAN before it was relaxed, by 56 meV for each magnetic atom; longer and non-collinear orders weren't tried, and the real crystal's may differ", "in our DFT code's spheres, which differ from VASP's, its magnetic atoms nearest the interface have 3.2 to 3.5 µB on Fe, against 3.6 µB on Fe at the bare face; inside the slab they have 3.9 µB on Fe", "FeBO₃'s cells are counted as magnetic ones, and its slab's moments needn't cancel", "with spins started as in the bulk, the joined cell has 2.8 µB, and its parts 0.0"], "moments_of_the_structures_atoms_bohr_magnetons": [0.01, 0.23, 0.17, 0.18, 3.54, 3.6, 0.0, 0.04, 0.03, 0.03, 0.0, -0.06, 0.01, -0.04, -3.85, -3.84, -0.0, 0.02, 0.0, 0.01, 0.0, -0.0, -0.01, 0.0, 3.9, 3.89, 0.0, -0.0, -0.0, -0.0, -0.0, -0.0, 0.0, -0.0, -3.92, -3.92, -0.0, 0.0, 0.0, 0.0, -0.0, 0.0, 0.0, 0.0, 3.92, 3.92, -0.0, -0.0, -0.0, -0.0, 0.0, -0.0, -0.0, -0.0, -3.91, -3.9, 0.0, 0.0, 0.01, -0.0, -0.0, 0.0, -0.0, 0.01, 3.82, 3.82, 0.0, -0.02, 0.0, -0.01, -0.0, 0.02, -0.02, -0.01, -3.47, -3.22, -0.0, -0.04, -0.0, -0.02, 0.01, 0.23, 0.17, 0.18, 3.54, 3.6, 0.0, 0.04, 0.03, 0.03, 0.0, -0.06, 0.01, -0.04, -3.85, -3.84, -0.0, 0.02, 0.0, 0.01, 0.0, -0.0, -0.01, 0.0, 3.9, 3.89, 0.0, -0.0, -0.0, -0.0, -0.0, -0.0, 0.0, -0.0, -3.92, -3.92, -0.0, 0.0, 0.0, 0.0, -0.0, 0.0, 0.0, 0.0, 3.92, 3.92, 0.0, -0.0, -0.0, -0.0, 0.0, -0.0, -0.0, -0.0, -3.91, -3.9, 0.0, 0.01, 0.01, -0.0, 0.0, 0.0, -0.0, 0.01, 3.85, 3.82, -0.0, -0.03, -0.0, 0.01, -0.0, -0.02, -0.02, -0.0, -3.53, -3.36, -0.01, -0.04, -0.0, -0.03, 0.0, 0.0, 0.0, 0.0, 0.0, 0.0, 0.0, 0.0, 0.0, 0.0, 0.0, 0.0, -0.0, 0.0, 0.0, -0.0, 0.0, 0.01, 0.0, 0.0, 0.0, 0.0, -0.0, 0.0, 0.0, 0.0, 0.0, 0.0, 0.0, 0.0, -0.0, -0.0, -0.0, -0.01, 0.0, -0.0, -0.0, 0.0, -0.0, 0.0, 0.0, -0.0, 0.0, 0.0, 0.0, 0.0, 0.0, -0.0, 0.01, -0.0, -0.0, -0.0, -0.0, 0.01], "structure": {"cell_A": [[-9.228, 0.0, 0.0], [4.614, -7.992, 0.0], [0.0, 0.0, 44.8]], "symbols": "B O O O Fe Fe B O O O B O O O Fe Fe B O O O B O O O Fe Fe B O O O B O O O Fe Fe B O O O B O O O Fe Fe B O O O B O O O Fe Fe B O O O B O O O Fe Fe B O O O B O O O Fe Fe O O B O B O O O Fe Fe B O O O B O O O Fe Fe B O O O B O O O Fe Fe B O O O B O O O Fe Fe B O O O B O O O Fe Fe B O O O B O O O Fe Fe B O O O B O O O Fe Fe B O O O B O O O Fe Fe O O B O La Zn Zn Zn Zn Zn La Zn Zn Zn Zn Zn La Zn Zn Zn Zn Zn La Zn Zn Zn Zn Zn La Zn Zn Zn Zn Zn La Zn Zn Zn Zn Zn La Zn Zn Zn Zn Zn La Zn Zn Zn Zn Zn La Zn Zn Zn Zn Zn", "substrate_atoms": 160, "positions_from_the_learned_potential_A": [[-0.07, -0.12, 6.92], [0.84, -4.33, 6.91], [-4.1, -6.88, 6.93], [-6.21, -5.22, 6.98], [0.12, -5.19, 8.29], [-4.76, -5.55, 8.01], [-2.34, -6.63, 9.03], [-0.79, -3.8, 9.19], [-3.24, -2.63, 8.91], [-0.66, -1.46, 9.39], [-0.02, -2.66, 9.31], [-5.26, -3.83, 9.25], [1.34, -2.73, 9.34], [-3.02, -5.42, 9.03], [-2.37, -4.02, 10.34], [-4.54, -7.97, 10.44], [-4.6, -5.32, 11.58], [0.68, -4.14, 11.58], [-5.97, -5.31, 11.6], [-1.65, -2.55, 11.55], [-0.01, -5.33, 11.56], [-3.91, -4.12, 11.54], [-1.4, -5.35, 11.48], [-3.9, -6.5, 11.57], [0.0, -2.66, 12.72], [-2.31, -6.66, 12.72], [-2.31, -4.0, 13.92], [-0.69, -1.19, 13.92], [-0.93, -4.0, 13.92], [-5.3, -6.8, 13.92], [-4.61, -7.99, 13.92], [-3.0, -5.19, 13.92], [-5.54, -4.0, 13.92], [-3.0, -2.8, 13.92], [0.0, -5.33, 15.12], [-4.61, -5.33, 15.12], [-2.31, -6.66, 16.32], [0.69, -1.47, 16.32], [-3.69, -6.66, 16.32], [0.69, -3.86, 16.32], [0.0, -2.66, 16.32], [-1.62, -5.47, 16.32], [-1.38, -2.66, 16.32], [-3.92, -3.86, 16.32], [-4.61, -7.99, 17.52], [-2.31, -4.0, 17.52], [0.0, -5.33, 18.71], [-5.3, -6.52, 18.71], [-0.93, -1.33, 18.71], [-5.3, -4.13, 18.71], [-4.61, -5.33, 18.71], [-3.0, -2.53, 18.71], [-3.24, -5.33, 18.71], [-0.69, -4.13, 18.71], [0.0, -2.66, 19.91], [-2.31, -6.66, 19.91], [-2.31, -3.99, 21.09], [-3.91, -6.8, 21.13], [-3.69, -3.98, 21.14], [-6.22, -5.18, 21.1], [-4.61, -7.99, 21.07], [-1.61, -2.81, 21.11], [0.93, -3.99, 21.08], [-1.64, -5.2, 21.13], [-4.6, -5.32, 22.21], [-0.01, -5.33, 22.19], [-0.01, -2.67, 23.41], [-5.24, -3.87, 23.59], [1.37, -2.65, 23.39], [-3.03, -5.48, 23.54], [-2.28, -6.64, 23.52], [-0.65, -3.88, 23.48], [-3.25, -2.59, 23.49], [-0.75, -1.49, 23.39], [2.29, -4.05, 24.4], [-2.31, -3.96, 24.51], [-5.0, -4.92, 27.14], [-4.79, -6.94, 25.97], [-5.54, -5.79, 26.22], [2.47, -5.54, 25.67], [2.24, -4.11, 6.92], [-1.47, -0.33, 6.91], [-6.41, -2.88, 6.93], [-8.52, -1.22, 6.98], [-2.19, -1.2, 8.29], [-7.07, -1.56, 8.01], [-4.64, -2.64, 9.03], [1.52, -7.79, 9.19], [-0.93, -6.63, 8.91], [1.64, -5.45, 9.39], [2.29, -6.65, 9.31], [-2.95, -7.83, 9.25], [3.65, -6.72, 9.34], [-5.32, -1.42, 9.03], [-4.68, -0.03, 10.34], [-6.85, -3.97, 10.44], [-6.91, -1.32, 11.58], [-1.63, -0.14, 11.58], [-8.28, -1.32, 11.6], [0.66, -6.54, 11.55], [-2.32, -1.34, 11.56], [-6.22, -0.13, 11.54], [-3.71, -1.36, 11.48], [-6.21, -2.51, 11.57], [2.31, -6.66, 12.72], [-4.61, -2.66, 12.72], [0.0, -7.99, 13.92], [1.62, -5.19, 13.92], [1.38, -7.99, 13.92], [-7.61, -2.8, 13.92], [-6.92, -4.0, 13.92], [-5.3, -1.19, 13.92], [-3.24, -7.99, 13.92], [-0.69, -6.8, 13.92], [-2.31, -1.33, 15.12], [-6.92, -1.33, 15.12], [-4.61, -2.66, 16.32], [3.0, -5.47, 16.32], [-5.99, -2.66, 16.32], [3.0, -7.85, 16.32], [2.31, -6.66, 16.32], [-3.92, -1.47, 16.32], [0.93, -6.66, 16.32], [-1.62, -7.85, 16.32], [-6.92, -4.0, 17.52], [0.0, -7.99, 17.52], [-2.31, -1.33, 18.71], [-7.61, -2.53, 18.71], [1.38, -5.33, 18.71], [-7.61, -0.14, 18.71], [-6.92, -1.33, 18.71], [-0.69, -6.52, 18.71], [-5.54, -1.33, 18.71], [-3.0, -0.14, 18.71], [2.31, -6.66, 19.91], [-4.61, -2.66, 19.91], [-0.0, -7.99, 21.09], [-6.21, -2.8, 21.14], [-1.38, -7.98, 21.14], [-8.53, -1.19, 21.12], [-6.92, -3.99, 21.07], [0.69, -6.81, 21.1], [3.24, -7.98, 21.09], [-3.95, -1.2, 21.13], [-6.9, -1.33, 22.22], [-2.32, -1.33, 22.19], [2.3, -6.65, 23.4], [-2.93, -7.86, 23.54], [3.69, -6.62, 23.4], [-5.36, -1.47, 23.59], [-4.62, -2.63, 23.54], [1.68, -7.86, 23.45], [-0.92, -6.6, 23.53], [1.58, -5.47, 23.33], [-0.0, -0.04, 24.37], [0.09, -7.95, 24.59], [-6.8, -0.66, 26.81], [-6.86, -2.87, 25.93], [-7.47, -1.61, 26.11], [0.49, -1.44, 25.62], [-5.62, -5.57, 37.89], [-4.08, -2.9, 37.88], [-2.54, -5.57, 37.87], [-5.62, -2.91, 35.76], [-3.32, -1.57, 35.76], [-3.32, -4.24, 35.76], [-5.62, -5.57, 33.62], [-4.08, -2.91, 33.63], [-2.54, -5.57, 33.63], [-5.61, -2.91, 31.52], [-3.34, -1.55, 31.54], [-3.32, -4.25, 31.51], [-5.58, -5.54, 29.49], [-3.96, -2.8, 29.43], [-2.46, -5.53, 29.38], [-5.46, -2.9, 27.4], [-3.24, -1.58, 27.13], [-3.02, -4.14, 27.12], [-5.62, -0.24, 37.89], [0.53, -5.57, 37.88], [-2.54, -0.24, 37.87], [-1.01, -5.57, 35.76], [1.3, -4.23, 35.76], [1.3, -6.9, 35.76], [-5.62, -0.24, 33.62], [0.53, -5.57, 33.63], [-2.54, -0.24, 33.63], [-1.01, -5.61, 31.51], [1.32, -4.27, 31.54], [1.3, -6.9, 31.53], [-5.74, -0.32, 29.19], [0.54, -5.73, 29.41], [-2.71, -0.17, 29.4], [-0.96, -5.49, 27.24], [1.08, -4.13, 27.47], [0.9, -7.08, 26.87], [-1.0, -2.9, 37.89], [-8.69, -0.24, 37.88], [-7.15, -2.9, 37.87], [-1.01, -0.25, 35.76], [-3.32, -6.9, 35.76], [-7.93, -1.57, 35.76], [-1.0, -2.91, 33.62], [-8.69, -0.24, 33.63], [-7.16, -2.91, 33.63], [-1.02, -0.21, 31.53], [-3.31, -6.89, 31.51], [-7.89, -1.55, 31.5], [-0.95, -2.88, 29.6], [-8.75, -0.22, 29.45], [-7.16, -2.94, 29.46], [-1.07, -0.42, 27.49], [-3.16, -6.98, 27.31], [-0.97, -2.83, 26.53]], "relaxed_positions_A": [[-0.07, -0.12, 6.92], [0.84, -4.33, 6.91], [-4.1, -6.88, 6.93], [-6.21, -5.22, 6.98], [0.12, -5.19, 8.29], [-4.76, -5.55, 8.01], [-2.34, -6.63, 9.03], [-0.79, -3.8, 9.19], [-3.24, -2.63, 8.91], [-0.66, -1.46, 9.39], [-0.02, -2.66, 9.31], [-5.26, -3.83, 9.25], [1.34, -2.73, 9.34], [-3.02, -5.42, 9.03], [-2.37, -4.02, 10.34], [-4.54, -7.97, 10.44], [-4.6, -5.32, 11.58], [0.68, -4.14, 11.58], [-5.97, -5.31, 11.6], [-1.65, -2.55, 11.55], [-0.01, -5.33, 11.56], [-3.91, -4.12, 11.54], [-1.4, -5.35, 11.48], [-3.9, -6.5, 11.57], [0.0, -2.66, 12.72], [-2.31, -6.66, 12.72], [-2.31, -4.0, 13.92], [-0.69, -1.19, 13.92], [-0.93, -4.0, 13.92], [-5.3, -6.8, 13.92], [-4.61, -7.99, 13.92], [-3.0, -5.19, 13.92], [-5.54, -4.0, 13.92], [-3.0, -2.8, 13.92], [0.0, -5.33, 15.12], [-4.61, -5.33, 15.12], [-2.31, -6.66, 16.32], [0.69, -1.47, 16.32], [-3.69, -6.66, 16.32], [0.69, -3.86, 16.32], [0.0, -2.66, 16.32], [-1.62, -5.47, 16.32], [-1.38, -2.66, 16.32], [-3.92, -3.86, 16.32], [-4.61, -7.99, 17.52], [-2.31, -4.0, 17.52], [0.0, -5.33, 18.71], [-5.3, -6.52, 18.71], [-0.93, -1.33, 18.71], [-5.3, -4.13, 18.71], [-4.61, -5.33, 18.71], [-3.0, -2.53, 18.71], [-3.24, -5.33, 18.71], [-0.69, -4.13, 18.71], [0.0, -2.66, 19.91], [-2.31, -6.66, 19.91], [-2.32, -4.0, 21.12], [-3.92, -6.81, 21.14], [-3.69, -3.98, 21.16], [-6.24, -5.19, 21.12], [-4.62, -7.99, 21.11], [-1.62, -2.82, 21.12], [0.92, -4.0, 21.11], [-1.65, -5.2, 21.14], [-4.6, -5.32, 22.3], [-0.05, -5.35, 22.29], [-0.04, -2.7, 23.47], [-5.24, -3.9, 23.68], [1.33, -2.63, 23.46], [-3.04, -5.54, 23.65], [-2.31, -6.69, 23.63], [-0.66, -3.9, 23.58], [-3.28, -2.57, 23.61], [-0.77, -1.54, 23.46], [2.21, -4.05, 24.5], [-2.4, -3.96, 24.59], [-5.0, -4.83, 27.18], [-4.89, -6.93, 26.16], [-5.62, -5.78, 26.4], [2.3, -5.6, 26.07], [2.24, -4.11, 6.92], [-1.47, -0.33, 6.91], [-6.41, -2.88, 6.93], [-8.52, -1.22, 6.98], [-2.19, -1.2, 8.29], [-7.07, -1.56, 8.01], [-4.64, -2.64, 9.03], [1.52, -7.79, 9.19], [-0.93, -6.63, 8.91], [1.64, -5.45, 9.39], [2.29, -6.65, 9.31], [-2.95, -7.83, 9.25], [3.65, -6.72, 9.34], [-5.32, -1.42, 9.03], [-4.68, -0.03, 10.34], [-6.85, -3.97, 10.44], [-6.91, -1.32, 11.58], [-1.63, -0.14, 11.58], [-8.28, -1.32, 11.6], [0.66, -6.54, 11.55], [-2.32, -1.34, 11.56], [-6.22, -0.13, 11.54], [-3.71, -1.36, 11.48], [-6.21, -2.51, 11.57], [2.31, -6.66, 12.72], [-4.61, -2.66, 12.72], [0.0, -7.99, 13.92], [1.62, -5.19, 13.92], [1.38, -7.99, 13.92], [-7.61, -2.8, 13.92], [-6.92, -4.0, 13.92], [-5.3, -1.19, 13.92], [-3.24, -7.99, 13.92], [-0.69, -6.8, 13.92], [-2.31, -1.33, 15.12], [-6.92, -1.33, 15.12], [-4.61, -2.66, 16.32], [3.0, -5.47, 16.32], [-5.99, -2.66, 16.32], [3.0, -7.85, 16.32], [2.31, -6.66, 16.32], [-3.92, -1.47, 16.32], [0.93, -6.66, 16.32], [-1.62, -7.85, 16.32], [-6.92, -4.0, 17.52], [0.0, -7.99, 17.52], [-2.31, -1.33, 18.71], [-7.61, -2.53, 18.71], [1.38, -5.33, 18.71], [-7.61, -0.14, 18.71], [-6.92, -1.33, 18.71], [-0.69, -6.52, 18.71], [-5.54, -1.33, 18.71], [-3.0, -0.14, 18.71], [2.31, -6.66, 19.91], [-4.61, -2.66, 19.91], [-0.01, -7.99, 21.13], [-6.22, -2.82, 21.15], [-1.39, -7.98, 21.16], [-8.55, -1.19, 21.12], [-6.93, -4.0, 21.11], [0.69, -6.82, 21.13], [3.23, -7.99, 21.12], [-3.96, -1.21, 21.15], [-6.91, -1.34, 22.3], [-2.34, -1.34, 22.27], [2.29, -6.66, 23.5], [-2.95, -7.9, 23.61], [3.65, -6.59, 23.5], [-5.41, -1.52, 23.7], [-4.66, -2.66, 23.64], [1.69, -7.89, 23.62], [-0.94, -6.65, 23.68], [1.54, -5.52, 23.46], [-0.06, -0.04, 24.45], [0.08, -7.99, 24.65], [-6.77, -0.54, 26.73], [-6.9, -2.82, 26.09], [-7.49, -1.56, 26.21], [0.4, -1.45, 25.89], [-5.55, -5.53, 37.91], [-4.02, -2.87, 37.9], [-2.47, -5.53, 37.89], [-5.56, -2.87, 35.78], [-3.25, -1.53, 35.78], [-3.25, -4.2, 35.78], [-5.56, -5.53, 33.65], [-4.02, -2.87, 33.65], [-2.48, -5.53, 33.65], [-5.55, -2.88, 31.52], [-3.27, -1.51, 31.53], [-3.22, -4.19, 31.51], [-5.51, -5.49, 29.55], [-3.87, -2.76, 29.38], [-2.39, -5.49, 29.34], [-5.38, -2.83, 27.37], [-3.17, -1.56, 26.99], [-3.03, -4.14, 27.15], [-5.55, -0.2, 37.91], [0.6, -5.53, 37.9], [-2.47, -0.2, 37.89], [-0.94, -5.54, 35.78], [1.36, -4.2, 35.78], [1.36, -6.86, 35.78], [-5.56, -0.2, 33.65], [0.6, -5.54, 33.65], [-2.48, -0.21, 33.65], [-0.94, -5.56, 31.5], [1.39, -4.22, 31.55], [1.32, -6.89, 31.52], [-5.66, -0.27, 29.12], [0.58, -5.68, 29.35], [-2.6, -0.16, 29.34], [-0.93, -5.45, 27.06], [1.17, -4.13, 27.4], [1.01, -7.06, 26.94], [-0.94, -2.87, 37.91], [-8.63, -0.2, 37.9], [-7.09, -2.87, 37.89], [-0.94, -0.21, 35.78], [-3.25, -6.86, 35.78], [-7.87, -1.54, 35.78], [-0.94, -2.87, 33.65], [-8.63, -0.21, 33.65], [-7.09, -2.87, 33.65], [-0.96, -0.16, 31.53], [-3.25, -6.86, 31.52], [-7.81, -1.51, 31.52], [-0.88, -2.85, 29.64], [-8.65, -0.2, 29.45], [-7.1, -2.9, 29.43], [-0.89, -0.54, 27.44], [-3.14, -6.89, 27.28], [-0.95, -2.96, 26.43]], "largest_force_eV_per_A": 0.066}, "notes_on_the_results": {"warnings": ["Alone, the slab of FeBO₃ has states deep in its gap, as a face that isn't fully reconstructed does. Its bare levels, the dipole and the work may therefore be far from a real surface's, and so may the line-up where the crystals hardly bond.", "The joined cell has rearranged, moving an atom of O in FeBO₃ by 1.8 Å and an atom of Zn in LaZn₅ by 2.9 Å, and another search could end elsewhere."]}, "run_times": ["structure search with the learned potential PET-MAD and D3 (214 atoms): 857 s on 16 vCPUs (AMD EPYC).", "r²SCAN+rVV10 potentials and edges of a bulk crystal in our DFT code (10 atoms): 12 s on 16 vCPUs (AMD EPYC).", "HSE06 band edges of a bulk crystal in our DFT code (10 atoms): 19 s on 16 vCPUs (AMD EPYC).", "r²SCAN+rVV10 relaxation of a slab in our DFT code, 5 runs (54 to 214 atoms): 88 to 4,002 s each on 16 vCPUs (AMD EPYC, Intel Xeon).", "r²SCAN+rVV10 single point of a slab in our DFT code, 2 runs (160 to 214 atoms): 206 to 1,278 s each on 60 vCPUs (Intel Xeon).", "r²SCAN+rVV10 single point of a slab in our DFT code, 2 runs (54 atoms): 39 to 69 s each on 16 vCPUs (AMD EPYC, Intel Xeon).", "r²SCAN+rVV10 relaxation of a slab in our DFT code (214 atoms): 9,229 s on 16 vCPUs (AMD EPYC).", "a step, with no result: 12,835 s on 16 vCPUs (AMD EPYC)."]}